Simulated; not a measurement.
{"material": "Pmmm KAuO₂(011) on Pnma BiF₃(010)", "family": "junctions of semiconductors and insulators", "design": {"substrate": "BiF3", "film": "KAuO2", "fit": 1}, "method": "One abrupt interface between two stoichiometric slabs in vacuum, at 0 K, with the film strained to the substrate. Indices are on the axes of each space group's standard setting. Each crystal was relaxed beforehand in r²SCAN+rVV10 in VASP. The learned potential PET-MAD ranked its faces and endings, and with D3 chose the arrangement, and but for magnetic metals and some other magnets set the film's thinning and inner displacements and each slab's far face, which DFT holds as they are. r²SCAN+rVV10 in our DFT code (PAW, 480 eV, dipole correction) relaxed up to 6 Å on each side of the interface, and the same atoms of each slab alone, for up to three pairs of endings. The values are those of the pair with the highest work of separation less the cost of its two cuts, which is the potential's less what the bare slabs gain in DFT. Band edges are those of the unstrained bulk crystals in HSE06, plus any spin–orbit shift, lined up by the atoms' potentials in each slab's middle, and followed to the interface along any field there. The spin–orbit shifts of BiF₃ are HSE06's own, on that build. They're how far the whole zone's edges move, against the mean potential, when the coupling is turned on. The spin–orbit shifts of KAuO₂ are from r²SCAN in VASP.", "check_against_measurements": {"summary": "The valence offsets were compared with published measurements on 103 pairs, whatever face was measured, and the conduction offsets on 40, many of them derived from measured gaps. They were 0.91 and 0.93 eV off (root mean square). Half of the valence offsets were within 0.38 eV, but 19 missed by over 1 eV, and the worst by 3.9 eV. Sorted afterwards, those with a face that is said to be made neutral by a partly filled plane, or with a warning of a field, did no better than predicting no change, and those with a gap of over 6 eV were about 1.2 eV off. The work and the dipole are unchecked. About a fifth of the library was added after this comparison: most of its magnets, ordered alloys and semimetals, every crystal of over 24 atoms, and those with Pr, Nd or a noble gas.", "properties": {"valence offset": {"bar": "missed, with a mean error in a change of 0.92 eV, against a bar of 0.35 and 1.76 for predicting no change", "least_change_taken_as_resolved": "0.95 eV"}, "conduction offset": {"bar": "missed, with a mean error in a change of 0.70 eV, against a bar of 0.35 and 1.42 for predicting no change", "least_change_taken_as_resolved": "0.95 eV"}}}, "warnings": ["Nothing tests how far the two crystals would react in time, or whether this interface could be grown. Other faces, endings or oxygen contents can give very different values."], "caution": "Some of these results are doubtful; see the notes after them.", "substrate": {"formula": "BiF3", "space_group": "Pnma", "lattice_lengths_A": [6.781, 7.146, 4.369], "face": "(010)", "cells_in_the_ending": 1, "outer_planes_before_relaxing": "F₂, Bi₂F₂ at 1.3 Å, F₂ at 2.6 Å", "on_the_relaxed_bare_face": "each element's outermost atom lies at a depth of 0.0 Å for F and 1.3 Å for Bi", "hse06_gap_eV": 5.42, "r2scan_rvv10_gap_without_spin_orbit_coupling_eV": 5.67, "spin_orbit_coupling_included": true, "bare_ionisation_energy_eV": 9.49, "bare_electron_affinity_eV": 4.08}, "film": {"formula": "KAuO2", "space_group": "Pmmm", "lattice_lengths_A": [3.025, 3.519, 5.806], "face": "(011)", "cells_in_the_ending": 1, "outer_planes_before_relaxing": "O, KAu at 0.7 Å, O at 1.4 Å", "on_the_relaxed_bare_face": "each element's outermost atom lies at a depth of 0.0 Å for O, 0.6 Å for Au and 0.6 Å for K", "note": "The lattice lengths are the unstrained crystal's, and the bare levels the strained film's.", "hse06_gap_eV": 2.88, "r2scan_rvv10_gap_without_spin_orbit_coupling_eV": 1.52, "spin_orbit_coupling_included": true, "bare_ionisation_energy_eV": 6.05, "bare_electron_affinity_eV": 3.17}, "fit": "3 cells of KAuO₂(011) on 2 of BiF₃(010), with [01-1] along [100], in 59.3 Å² and 192 atoms; the film is strained by −0.1% and −3.7% in the plane and +1.7% along its normal", "values": {"valence_offset_eV": 1.93, "conduction_offset_eV": -0.6, "work_of_separation_J_per_m2": 0.67, "shortest_distance_across_A": 2.37, "interface_dipole_eV": -1.52, "alignment": "straddling (type I), with the lower conduction edge in KAuO₂ and the higher valence edge in KAuO₂"}, "standard_errors": {}, "definitions": {"valence_offset_eV": "The film's valence edge less the substrate's.", "conduction_offset_eV": "The film's conduction edge less the substrate's.", "work_of_separation_J_per_m2": "The energy to part the interface into two relaxed slabs, with the film still strained.", "shortest_distance_across_A": "The shortest distance between an atom of the substrate and one of the film.", "interface_dipole_eV": "How far joining raises the film's levels against the substrate's, from where a common vacuum level puts them."}, "search": ["the learned potential PET-MAD, with D3's dispersion, relaxed 32 placings, and has a work of separation of 0.70 J/m² for this one", "BiF₃ ends, before relaxing and in one cell of its face, in F₂, Bi₂F₂ at 1.3 Å, F₂ at 2.6 Å", "KAuO₂ ends, before relaxing and in one cell of its face, in O, KAu at 0.7 Å, O at 1.4 Å"], "other_endings": [], "bonding": "shortest distance across 2.37 Å (O–Bi, the film's atom first); contacts within 1.17 times their covalent radii and 0.7 Å of both atoms' shortest: O–Bi 3.4 per nm² at 2.37–2.48 Å, K–F 10.1 per nm² at 2.50–2.83 Å", "structure": {"cell_A": [[0.0, 6.781, 0.0], [-8.739, 0.0, 0.0], [0.0, 0.0, 60.48]], "symbols": "F F Bi Bi F F F F F F Bi Bi F F F F F F Bi Bi F F F F F F Bi Bi F F F F F F Bi Bi F F F F F F Bi Bi F F F F F F Bi Bi F F F F F F Bi Bi F F F F F F Bi Bi F F F F F F Bi Bi F F F F F F Bi Bi F F F F F F Bi Bi F F F F O K Au O O K Au O O K Au O O K Au O O K Au O O K Au O O K Au O O K Au O O K Au O O K Au O O K Au O O K Au O O K Au O O K Au O O K Au O O K Au O O K Au O O K Au O O K Au O O K Au O O K Au O O K Au O O K Au O O K Au O", "substrate_atoms": 96, "positions_from_the_learned_potential_A": [[-1.69, 4.44, 7.77], [-0.5, 1.04, 7.77], [-0.41, 5.99, 9.05], [-1.79, 2.6, 9.05], [-4.06, 3.41, 9.11], [-2.49, 0.02, 9.11], [-0.46, 1.08, 10.39], [-1.73, 4.47, 10.39], [-3.96, 5.68, 11.37], [-2.6, 2.29, 11.36], [-4.08, 0.84, 12.66], [-2.49, 4.24, 12.67], [-0.3, 3.29, 12.67], [-1.88, 6.68, 12.67], [-2.61, 2.28, 13.98], [-3.94, 5.67, 13.98], [-1.76, 4.5, 14.95], [-0.43, 1.11, 14.95], [-0.3, 5.9, 16.25], [-1.89, 2.51, 16.25], [-4.07, 3.49, 16.25], [-2.48, 0.1, 16.25], [-0.43, 1.11, 17.55], [-1.76, 4.5, 17.55], [-3.94, 5.67, 18.53], [-2.61, 2.28, 18.53], [-4.07, 0.88, 19.83], [-2.48, 4.27, 19.83], [-0.3, 3.29, 19.83], [-1.88, 6.68, 19.83], [-2.61, 2.28, 21.13], [-3.94, 5.67, 21.13], [-1.76, 4.5, 22.1], [-0.43, 1.11, 22.1], [-0.29, 5.95, 23.42], [-1.87, 2.48, 23.39], [-4.13, 3.47, 23.5], [-2.5, 0.08, 23.36], [-0.5, 1.09, 24.68], [-1.86, 4.52, 24.67], [-4.05, 5.75, 25.79], [-2.67, 2.21, 25.77], [-4.08, 0.65, 27.36], [-2.58, 4.12, 26.81], [-0.36, 3.36, 26.8], [-1.93, 6.69, 27.3], [-2.47, 2.7, 28.46], [-4.13, 5.42, 28.32], [-6.06, 4.44, 7.77], [-4.87, 1.04, 7.77], [-4.78, 5.99, 9.05], [-6.16, 2.6, 9.05], [-8.43, 3.41, 9.11], [-6.86, 0.02, 9.11], [-4.82, 1.08, 10.39], [-6.1, 4.47, 10.39], [-8.33, 5.68, 11.37], [-6.97, 2.29, 11.36], [-8.44, 0.84, 12.66], [-6.86, 4.24, 12.67], [-4.67, 3.29, 12.67], [-6.25, 6.68, 12.67], [-6.98, 2.28, 13.98], [-8.31, 5.67, 13.98], [-6.13, 4.5, 14.95], [-4.8, 1.11, 14.95], [-4.66, 5.9, 16.25], [-6.26, 2.51, 16.25], [-8.44, 3.49, 16.25], [-6.85, 0.1, 16.25], [-4.8, 1.11, 17.55], [-6.13, 4.5, 17.55], [-8.31, 5.67, 18.53], [-6.98, 2.28, 18.53], [-8.44, 0.88, 19.83], [-6.85, 4.27, 19.83], [-4.67, 3.29, 19.83], [-6.25, 6.68, 19.83], [-6.98, 2.28, 21.13], [-8.31, 5.67, 21.13], [-6.13, 4.5, 22.1], [-4.8, 1.11, 22.1], [-4.67, 5.93, 23.39], [-6.25, 2.48, 23.42], [-8.49, 3.46, 23.46], [-6.87, 0.1, 23.34], [-4.87, 1.07, 24.71], [-6.24, 4.54, 24.67], [-8.36, 5.81, 25.8], [-7.01, 2.28, 25.76], [-8.52, 0.75, 27.49], [-7.01, 4.2, 26.82], [-4.72, 3.19, 27.11], [-6.32, 0.06, 27.41], [-7.19, 2.71, 28.49], [-8.38, 5.49, 28.36], [-3.43, 4.38, 52.71], [-1.96, 2.31, 52.08], [-1.97, 5.63, 52.18], [-3.43, 0.1, 51.61], [-3.43, 2.6, 49.76], [-1.97, 0.38, 49.13], [-1.97, 3.77, 49.06], [-3.43, 4.96, 48.38], [-3.43, 0.82, 46.79], [-1.97, 5.38, 46.06], [-1.97, 1.99, 46.06], [-3.43, 3.15, 45.33], [-3.43, 5.78, 43.73], [-1.97, 3.55, 43.0], [-1.97, 0.16, 43.0], [-3.43, 1.33, 42.27], [-3.43, 3.96, 40.67], [-1.97, 1.73, 39.94], [-1.97, 5.12, 39.94], [-3.43, 6.29, 39.21], [-3.43, 2.14, 37.61], [-1.97, 6.69, 36.88], [-1.97, 3.3, 36.88], [-3.43, 4.46, 36.15], [-3.43, 0.3, 34.5], [-1.97, 4.91, 33.75], [-1.98, 1.49, 33.84], [-3.43, 2.64, 33.09], [-3.36, 5.27, 31.26], [-1.98, 2.98, 30.89], [-1.96, 6.45, 30.48], [-3.51, 0.8, 29.8], [-6.34, 4.38, 52.71], [-4.88, 2.31, 52.08], [-4.88, 5.63, 52.18], [-6.34, 0.1, 51.61], [-6.34, 2.6, 49.76], [-4.88, 0.38, 49.13], [-4.88, 3.77, 49.06], [-6.34, 4.96, 48.38], [-6.34, 0.82, 46.79], [-4.88, 5.38, 46.06], [-4.88, 1.99, 46.06], [-6.34, 3.15, 45.33], [-6.34, 5.78, 43.73], [-4.88, 3.55, 43.0], [-4.88, 0.16, 43.0], [-6.34, 1.33, 42.27], [-6.34, 3.96, 40.67], [-4.88, 1.73, 39.94], [-4.88, 5.12, 39.94], [-6.34, 6.29, 39.21], [-6.34, 2.14, 37.61], [-4.88, 6.69, 36.88], [-4.88, 3.3, 36.88], [-6.34, 4.46, 36.15], [-6.34, 0.37, 34.62], [-4.86, 4.85, 33.78], [-4.89, 1.51, 33.84], [-6.36, 2.72, 33.25], [-6.35, 5.47, 31.68], [-4.85, 3.29, 29.81], [-4.87, 6.54, 30.85], [-6.29, 1.04, 30.4], [-0.51, 4.38, 52.71], [-7.79, 2.31, 52.08], [-7.8, 5.63, 52.18], [-0.51, 0.1, 51.61], [-0.51, 2.6, 49.76], [-7.79, 0.38, 49.13], [-7.8, 3.77, 49.06], [-0.52, 4.96, 48.38], [-0.51, 0.82, 46.79], [-7.8, 5.38, 46.06], [-7.8, 1.99, 46.06], [-0.51, 3.15, 45.33], [-0.51, 5.78, 43.73], [-7.8, 3.55, 43.0], [-7.8, 0.16, 43.0], [-0.51, 1.33, 42.27], [-0.51, 3.96, 40.67], [-7.8, 1.73, 39.94], [-7.8, 5.12, 39.94], [-0.51, 6.29, 39.21], [-0.51, 2.14, 37.61], [-7.8, 6.69, 36.88], [-7.8, 3.3, 36.88], [-0.51, 4.46, 36.15], [-0.53, 0.32, 34.55], [-7.79, 4.93, 33.89], [-7.8, 1.52, 33.89], [-0.52, 2.66, 33.13], [-0.54, 5.33, 31.31], [-7.7, 3.16, 30.96], [-7.78, 6.59, 30.84], [-0.44, 0.87, 29.81]], "relaxed_positions_A": [[-1.69, 4.44, 7.77], [-0.5, 1.04, 7.77], [-0.41, 5.99, 9.05], [-1.79, 2.6, 9.05], [-4.06, 3.41, 9.11], [-2.49, 0.02, 9.11], [-0.46, 1.08, 10.39], [-1.73, 4.47, 10.39], [-3.96, 5.68, 11.37], [-2.6, 2.29, 11.36], [-4.08, 0.84, 12.66], [-2.49, 4.24, 12.67], [-0.3, 3.29, 12.67], [-1.88, 6.68, 12.67], [-2.61, 2.28, 13.98], [-3.94, 5.67, 13.98], [-1.76, 4.5, 14.95], [-0.43, 1.11, 14.95], [-0.3, 5.9, 16.25], [-1.89, 2.51, 16.25], [-4.07, 3.49, 16.25], [-2.48, 0.1, 16.25], [-0.43, 1.11, 17.55], [-1.76, 4.5, 17.55], [-3.94, 5.67, 18.53], [-2.61, 2.28, 18.53], [-4.07, 0.88, 19.83], [-2.48, 4.27, 19.83], [-0.3, 3.29, 19.83], [-1.88, 6.68, 19.83], [-2.61, 2.28, 21.13], [-3.94, 5.67, 21.13], [-1.76, 4.5, 22.1], [-0.43, 1.11, 22.1], [-0.3, 5.97, 23.42], [-1.85, 2.5, 23.39], [-4.12, 3.46, 23.47], [-2.51, 0.1, 23.36], [-0.5, 1.08, 24.67], [-1.85, 4.52, 24.66], [-4.04, 5.75, 25.76], [-2.69, 2.22, 25.74], [-4.07, 0.64, 27.35], [-2.6, 4.11, 26.8], [-0.36, 3.36, 26.77], [-1.93, 6.72, 27.27], [-2.45, 2.66, 28.42], [-4.12, 5.4, 28.28], [-6.06, 4.44, 7.77], [-4.87, 1.04, 7.77], [-4.78, 5.99, 9.05], [-6.16, 2.6, 9.05], [-8.43, 3.41, 9.11], [-6.86, 0.02, 9.11], [-4.82, 1.08, 10.39], [-6.1, 4.47, 10.39], [-8.33, 5.68, 11.37], [-6.97, 2.29, 11.36], [-8.44, 0.84, 12.66], [-6.86, 4.24, 12.67], [-4.67, 3.29, 12.67], [-6.25, 6.68, 12.67], [-6.98, 2.28, 13.98], [-8.31, 5.67, 13.98], [-6.13, 4.5, 14.95], [-4.8, 1.11, 14.95], [-4.66, 5.9, 16.25], [-6.26, 2.51, 16.25], [-8.44, 3.49, 16.25], [-6.85, 0.1, 16.25], [-4.8, 1.11, 17.55], [-6.13, 4.5, 17.55], [-8.31, 5.67, 18.53], [-6.98, 2.28, 18.53], [-8.44, 0.88, 19.83], [-6.85, 4.27, 19.83], [-4.67, 3.29, 19.83], [-6.25, 6.68, 19.83], [-6.98, 2.28, 21.13], [-8.31, 5.67, 21.13], [-6.13, 4.5, 22.1], [-4.8, 1.11, 22.1], [-4.68, 5.95, 23.39], [-6.23, 2.5, 23.42], [-8.48, 3.46, 23.44], [-6.88, 0.1, 23.35], [-4.89, 1.07, 24.69], [-6.22, 4.52, 24.67], [-8.32, 5.8, 25.76], [-7.01, 2.28, 25.73], [-8.51, 0.76, 27.5], [-7.03, 4.19, 26.8], [-4.72, 3.16, 27.1], [-6.33, 0.07, 27.44], [-7.22, 2.69, 28.47], [-8.39, 5.48, 28.29], [-3.43, 4.37, 52.69], [-1.97, 2.3, 52.05], [-1.98, 5.62, 52.15], [-3.43, 0.09, 51.58], [-3.43, 2.59, 49.74], [-1.97, 0.37, 49.1], [-1.98, 3.76, 49.04], [-3.43, 4.94, 48.36], [-3.43, 0.81, 46.76], [-1.98, 5.37, 46.04], [-1.98, 1.97, 46.04], [-3.43, 3.14, 45.31], [-3.43, 5.77, 43.7], [-1.98, 3.54, 42.97], [-1.98, 0.15, 42.98], [-3.43, 1.32, 42.25], [-3.43, 3.95, 40.64], [-1.98, 1.72, 39.91], [-1.98, 5.11, 39.91], [-3.43, 6.28, 39.19], [-3.43, 2.12, 37.58], [-1.98, 6.68, 36.85], [-1.98, 3.29, 36.85], [-3.43, 4.45, 36.13], [-3.44, 0.3, 34.46], [-1.97, 4.91, 33.72], [-1.99, 1.49, 33.79], [-3.44, 2.64, 33.04], [-3.37, 5.27, 31.22], [-1.97, 2.96, 30.86], [-1.97, 6.44, 30.44], [-3.52, 0.8, 29.76], [-6.34, 4.37, 52.69], [-4.88, 2.3, 52.05], [-4.89, 5.62, 52.15], [-6.34, 0.09, 51.58], [-6.34, 2.59, 49.74], [-4.89, 0.37, 49.1], [-4.89, 3.76, 49.04], [-6.35, 4.94, 48.36], [-6.35, 0.81, 46.76], [-4.89, 5.37, 46.04], [-4.89, 1.97, 46.04], [-6.35, 3.14, 45.31], [-6.35, 5.77, 43.7], [-4.89, 3.54, 42.97], [-4.89, 0.15, 42.98], [-6.35, 1.32, 42.25], [-6.35, 3.95, 40.64], [-4.89, 1.72, 39.91], [-4.89, 5.11, 39.91], [-6.35, 6.28, 39.19], [-6.35, 2.12, 37.58], [-4.89, 6.68, 36.85], [-4.89, 3.29, 36.85], [-6.35, 4.45, 36.13], [-6.35, 0.38, 34.6], [-4.87, 4.86, 33.78], [-4.9, 1.52, 33.81], [-6.36, 2.73, 33.22], [-6.36, 5.5, 31.68], [-4.84, 3.29, 29.81], [-4.87, 6.54, 30.81], [-6.29, 1.05, 30.39], [-0.52, 4.37, 52.69], [-7.8, 2.3, 52.05], [-7.8, 5.62, 52.15], [-0.52, 0.09, 51.58], [-0.52, 2.59, 49.74], [-7.8, 0.37, 49.1], [-7.8, 3.76, 49.04], [-0.52, 4.94, 48.36], [-0.52, 0.81, 46.76], [-7.8, 5.37, 46.04], [-7.8, 1.97, 46.04], [-0.52, 3.14, 45.31], [-0.52, 5.77, 43.7], [-7.8, 3.54, 42.97], [-7.8, 0.15, 42.98], [-0.52, 1.32, 42.25], [-0.52, 3.95, 40.64], [-7.8, 1.72, 39.91], [-7.8, 5.11, 39.91], [-0.52, 6.28, 39.19], [-0.52, 2.12, 37.58], [-7.8, 6.68, 36.85], [-7.8, 3.29, 36.85], [-0.52, 4.45, 36.13], [-0.54, 0.33, 34.52], [-7.8, 4.93, 33.88], [-7.81, 1.53, 33.87], [-0.52, 2.67, 33.1], [-0.54, 5.34, 31.27], [-7.7, 3.18, 30.94], [-7.78, 6.6, 30.81], [-0.44, 0.87, 29.77]], "largest_force_eV_per_A": 0.097}, "notes_on_the_results": {"warnings": ["The comparison with measurements had no search of the whole zone, and took every spin–orbit shift from r²SCAN, so it doesn't test how the edges of BiF₃ are found here."]}, "run_times": ["structure search with the learned potential PET-MAD and D3 (192 atoms): 1,100 s on 16 vCPUs (AMD EPYC).", "r²SCAN+rVV10 potentials and edges of a bulk crystal in our DFT code, 2 runs (4 to 16 atoms): 5 to 6 s each on 16 vCPUs (AMD EPYC).", "HSE06 band edges of a bulk crystal in our DFT code, 2 runs (4 to 16 atoms): 8 to 12 s each on 16 vCPUs (Intel Xeon).", "r²SCAN+rVV10 relaxation of a slab in our DFT code, 3 runs (96 to 192 atoms): 97 to 1,600 s each on 16 vCPUs (AMD EPYC).", "r²SCAN+rVV10 single point of a slab in our DFT code (192 atoms): 231 s on 60 vCPUs (AMD EPYC).", "r²SCAN+rVV10 single point of a slab in our DFT code, 2 runs (96 atoms): 101 to 114 s each on 16 vCPUs (AMD EPYC).", "HSE06 band edges of BiF₃, at listed points and over the zone, in our DFT code (16 atoms): 13 s on 16 vCPUs (AMD EPYC).", "HSE06 band edges of BiF₃ over the zone, without and with spin–orbit coupling, each started from r²SCAN, in our DFT code (16 atoms): 72 s on 16 vCPUs (Intel Xeon).", "HSE06 band edges of KAuO₂, at listed points and over the zone, in our DFT code (4 atoms): 12 s on 16 vCPUs (AMD EPYC)."]}